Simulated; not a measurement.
{"reaction": "IrF6 + SiHCl3 → Ir(SiCl3)F5 + HF", "what": "Silylation in the gas: the SiCl3 of SiHCl3 takes the place of F on Ir, and that leaves with its H.", "about": "One reaction of two uncharged molecules in the gas. The first is a precursor for atomic layer or chemical vapour deposition, a fragment of one or the product of its earlier exchanges, and the other a co-reactant, etchant, by-product or radical that it may meet. Such reactions run where doses overlap, and are only analogues of those on a surface. The reaction was listed by rule, so the same pair may react faster in another way, and its molecules may never have been made. Each is taken as a monomer, though some, such as BH3 and many of Al's, dimerise. Formulas show which atoms are joined, and no multiple bonds.", "method": {"program": "PySCF 2.15.1, in Gaussian basis sets with density fitting. Elements beyond Kr have scalar-relativistic core potentials, and lighter ones no relativity.", "search": "The learned potential OrbMol-v2 searched each molecule's shapes, conformers and spins. It sought the path from random guesses with the bonds half made, and by drawing the free molecules together, and followed each saddle down on both sides. Isomers of one complex are taken to interconvert freely.", "structures": "The lowest few forms of each molecule and the lowest path's saddles were relaxed in ωB97X-D3(BJ), in def2-TZVP with def2-SVP on C and H. So were that path's intermediates, and the reactants' complex and the deepest one where the potential binds them by over 34 kJ/mol, in one whole spin. That functional also gave the harmonic vibrations (by finite differences), the dipoles, the Mayer bond orders and the Hirshfeld charges, whose free atoms are spherical, spin-restricted Hartree–Fock ones."}, "no_result": "No minimum was found in which Ir(SiCl3)F5 stays as it's written. In ωB97X-D3(BJ) the lowest of its 3 starts relaxed to a form in which a new Si–F bond has formed and a ligand has left the Ir. So no path was sought.", "run_times": ["search over shapes, conformers and spins, with the learned potential OrbMol-v2, 4 runs (2 to 10 atoms): 12 to 33 s each on 4 vCPUs (AMD EPYC, Intel Xeon).", "ωB97X-D3(BJ) relaxations and vibrations, and single points in four functionals, in PySCF, 2 runs (7 to 10 atoms): 3,245 to 5,201 s each on 16 vCPUs (AMD EPYC, Intel Xeon).", "ωB97X-D3(BJ) relaxations and vibrations, and single points in four functionals, in PySCF (5 atoms): 83 s on 8 vCPUs (Intel Xeon).", "ωB97X-D3(BJ) relaxations and vibrations, and single points in four functionals, in PySCF (2 atoms): 10 s on 4 vCPUs (AMD EPYC)."]}